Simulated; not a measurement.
{"property": "cleavage with guests", "host": "RuAl", "host_structure": "B2", "plane": "(1 1 0)", "guest": "Pd on Ru sites", "coverage": "1.99 per nm², which is 1 in 4 of the plane's own cells", "series": ["The cleavage of B2 RuAl on (1 1 0), with guests on Ru sites, 1 in 4 cells", "The cleavage of B2 RuAl on (1 1 0), with Pd on Ru sites"], "definition": "The guests lie in an ordered sheet at the cut. The work of separation is the energy to part the crystal at a cut, per unit area, and so is the sum of the two new faces' energies. The rigid one moves the two sides apart with no atom relaxed, and the traction is its slope with the opening. The relaxed work's change for each guest is the guest's energy on the new face less that in the crystal, which is the segregation energy in Rice and Wang's theory of embrittlement. A negative one weakens the crystal. The number of guests is fixed, as in a fast fracture, and every cell is neutral. The relaxed work takes them from their lowest form in the crystal to their lowest on a face, and the rigid one parts the crystal as it has relaxed around them. The rigid values are those of one cut. The cut one layer further along, or one that leaves the guests on the other half, can be weaker. Other defects of the same atoms in the crystal, such as an interstitial guest beside a vacancy, weren't searched, and may be lower. The z axis is the plane's normal, so a slab's upper face is (1 1 0).", "method": "r²SCAN in VASP 6.6.1 (a patched build), on 56 sites that are 14.8 Å thick, in a cell of 7.30 × 7.30 Å at 71°, with about 12.5 Å of vacuum once they're apart. The learned potential PET-MAD ranked the plane's cuts, of which r²SCAN's lowest was taken, and searched the clean faces for a reconstruction in this cell. It then relaxed the guest from the faces' outermost Ru sites, and from each sort of Ru site in the crystal, in 22 relaxations. r²SCAN relaxed the lowest forms, and every value and structure here is DFT's. In the crystal the plane's lattice and the cell's lean were held, and its height relaxed on the coarser mesh, so the traction at no opening isn't quite zero. Moments were tried with the guest in the crystal. In the guest's relaxations, the host's own atoms were given moments only on a face whose clean form has some. Proposed forms in which a layer peels off were left out, since in a metastable crystal they begin another phase. So were clean faces on which the search's heat or hard shakes had put an atom on another element's site, or sunk one metal below another, which takes diffusion. The slab's middle, with 8 of its atoms, was held as in the crystal. The rest was relaxed on 12 k-points, and the energy is on 32 k-points, with Methfessel–Paxton smearing of 0.2 eV and, where its faces differ, a dipole correction. A relaxation had that only if the slab has a gap and its two vacuum levels differ by over 1 eV. The closed cell has the same points in the plane, and its cut was opened by lengthening its third vector, with fewer points along that as it opens, which can move the curve's tail by up to 3% of the work. All values are from plane waves to 600 eV and the PAW datasets Ru_sv_GW, Al and Pd_sv_GW. Stresses were corrected for the basis's Pulay stress. Moments, parallel on each face, were tried on any d elements among the atoms that lose bonds. A magnetic state is given if it's over 4 meV lower, so where moments are just setting in, a traction can be too high by a few per cent of the peak. PBEsol, RPBE and r²SCAN+rVV10 repeated the key energies, and the traction at r²SCAN's peak, as single points on its structures, strained to their own lattices, but for r²SCAN+rVV10, which is on r²SCAN's. The other functionals had the starting moments of r²SCAN's magnetic states, and tried no others. Bader's charges are from critic2. Neighbours are listed out to 3.15 Å, or to 1.22 times the nearest one's distance if that is more, and gaps are those on the k-mesh. There is no spin–orbit coupling, zero-point motion or temperature.", "known_errors": "Values of this sort haven't been checked against measurements. In a few tests, a finer k-mesh, a thicker slab or single points in a second code, our DFT code, moved a guest's change in the relaxed work by about 0.01 eV, or under 1% of its cell's work. A harder search of 9 random cases moved none by over 0.01 eV. Those forms are included, but a face, or a guest on a site, may have a lower one too. The changes in the rigid work and the traction depend far more on the guest's form, and on how it lies to the cut: with N in AlN, two equally low forms give the first as 0.0 and −1.0 eV. ", "doubts": ["Some of these results are doubtful; see the notes after them."], "change_in_the_relaxed_work_eV_per_guest": {"r2SCAN": -0.41, "PBEsol": -0.43, "RPBE": -0.44, "r2SCAN+rVV10": -0.41}, "agreement_on_that_change": "The methods agree on the sign. They span 0.03 eV, or 7% of their mean size.", "change_in_the_relaxed_work_percent": {"r2SCAN": -2.7, "PBEsol": -2.7, "RPBE": -3.3, "r2SCAN+rVV10": -2.4}, "change_in_the_rigid_work_eV_per_guest": {"r2SCAN": -0.37, "PBEsol": -0.38, "RPBE": -0.4, "r2SCAN+rVV10": -0.37}, "change_in_the_peak_traction_percent": {"r2SCAN": -3.3, "PBEsol": -2.4, "RPBE": -3.0, "r2SCAN+rVV10": -3.1}, "agreement_on_the_traction's_change": "The methods agree on the sign. They span 0.9 percentage points, or 31% of their mean size.", "relaxed_work_of_separation_J_per_m2": {"with_guests": {"r2SCAN": 4.74, "PBEsol": 4.93, "RPBE": 3.99, "r2SCAN+rVV10": 5.3}, "clean": {"r2SCAN": 4.87, "PBEsol": 5.06, "RPBE": 4.12, "r2SCAN+rVV10": 5.44}}, "peak_traction_GPa": {"with_guests": {"r2SCAN": 34.2, "PBEsol": 34.0, "RPBE": 29.2, "r2SCAN+rVV10": 35.5}, "clean": {"r2SCAN": 35.3, "PBEsol": 34.9, "RPBE": 30.1, "r2SCAN+rVV10": 36.6}}, "cut": {"bonds_broken_in_the_cell": "16 Ru–Al of 2.58 Å, 8 Ru–Ru of 2.98 Å, 8 Al–Al of 2.98 Å", "outermost_atoms": "4 Ru + 4 Al on both faces", "gap_between_its_atomic_planes_ang": 2.11}, "perfect_crystal_r2SCAN": {"space_group": "Pm-3m (221)", "conventional_cell_to_which_the_indices_refer": {"a_ang": 2.981}, "atoms": [{"element": "Ru", "neighbours_ang": "8 Al at 2.582, 6 Ru at 2.981", "bader_charge_e": -2.05}, {"element": "Al", "neighbours_ang": "8 Ru at 2.582, 6 Al at 2.981", "bader_charge_e": 2.05}]}, "guest_in_the_crystal_r2SCAN": {"distance_from_the_cut's_middle_ang": 1.05, "neighbours_ang": "8 Al at 2.636, 2 Ru at 2.944, 4 Ru at 2.960", "bader_charge_e": -1.5, "expansion_along_the_normal_ang": 0.01, "starts_on_the_coarser_mesh": [{"start": "one of the search's", "ended": "as the one given"}], "structure": {"cell_ang": [[5.962, -4.216, 0.0], [5.962, 4.216, 0.0], [0.0, -2.108, 14.769]], "atoms_ang": ["Ru 0.000 2.088 1.041", "Al -1.519 -0.001 1.097", "Ru 0.000 4.215 3.160", "Al -1.487 2.108 3.159", "Ru 0.000 6.325 5.272", "Al -1.482 4.217 5.279", "Ru 0.000 8.430 7.387", "Al -1.488 6.323 7.380", "Ru 0.000 10.540 9.499", "Al -1.487 8.432 9.499", "Ru 0.000 12.667 11.618", "Al -1.488 10.540 11.610", "Al -1.517 12.598 13.715", "Ru 2.981 2.108 1.059", "Al 1.519 -0.001 1.097", "Ru 2.974 4.216 3.182", "Al 1.487 2.108 3.159", "Ru 2.982 6.324 5.272", "Al 1.482 4.217 5.279", "Ru 2.982 8.431 7.387", "Al 1.488 6.323 7.380", "Ru 2.974 10.539 9.477", "Al 1.487 8.432 9.499", "Ru 2.981 12.647 11.600", "Al 1.488 10.540 11.610", "Ru 2.944 14.755 13.714", "Al 1.517 12.598 13.715", "Ru 5.962 2.126 1.042", "Al 4.474 0.000 1.049", "Ru 5.962 4.216 3.169", "Al 4.475 2.107 3.160", "Ru 5.962 6.324 5.270", "Al 4.473 4.216 5.279", "Ru 5.962 8.431 7.389", "Al 4.480 6.322 7.380", "Ru 5.962 10.539 9.490", "Al 4.475 8.431 9.500", "Ru 5.962 12.629 11.617", "Al 4.443 10.540 11.562", "Ru 5.962 14.755 13.714", "Al 4.445 12.697 13.713", "Ru 8.943 2.108 1.059", "Al 7.450 0.000 1.049", "Ru 8.950 4.216 3.182", "Al 7.449 2.107 3.160", "Ru 8.942 6.324 5.272", "Al 7.450 4.216 5.279", "Ru 8.942 8.431 7.387", "Al 7.444 6.322 7.380", "Ru 8.950 10.539 9.477", "Al 7.449 8.431 9.500", "Ru 8.943 12.647 11.600", "Al 7.481 10.540 11.562", "Ru 8.980 14.755 13.714", "Al 7.479 12.697 13.713", "Pd 0.000 14.755 13.714"]}}, "guest_on_a_face_r2SCAN": {"face": "upper", "height_over_the_host's_outermost_atom_ang": -0.02, "neighbours_ang": "2 Al at 2.604, 4 Al at 2.626, 4 Ru at 2.969", "bader_charge_e": -1.37, "moment_muB": 0.0, "work_function_eV": {"upper_face": 4.72, "lower_face": 4.79}, "moment_muB_per_cell": 1.35, "starts_on_the_coarser_mesh": [{"start": "one of the search's", "ended": "as the one given"}], "structure": {"cell_ang": [[5.962, -4.216, 0.0], [5.962, 4.216, 0.0], [0.0, 0.0, 25.1]], "atoms_ang": ["Ru 0.000 2.107 6.255", "Al -1.490 -0.001 6.295", "Ru 0.000 4.213 8.373", "Al -1.491 2.107 8.352", "Ru 0.000 6.323 10.460", "Al -1.490 4.216 10.467", "Ru 0.000 8.431 12.574", "Al -1.490 6.323 12.574", "Ru 0.000 10.539 14.691", "Al -1.482 8.429 14.683", "Ru 0.000 12.643 16.796", "Al -1.498 10.539 16.809", "Al -1.527 12.619 18.847", "Ru 2.982 2.107 6.254", "Al 1.491 -0.001 6.295", "Ru 2.981 4.215 8.373", "Al 1.492 2.107 8.352", "Ru 2.982 6.323 10.458", "Al 1.491 4.216 10.467", "Ru 2.981 8.431 12.574", "Al 1.491 6.323 12.574", "Ru 2.974 10.539 14.676", "Al 1.483 8.429 14.683", "Ru 2.981 12.647 16.753", "Al 1.499 10.539 16.809", "Ru 2.968 14.754 18.891", "Al 1.528 12.619 18.847", "Ru 5.962 2.107 6.253", "Al 4.472 0.000 6.295", "Ru 5.962 4.217 8.373", "Al 4.472 2.107 8.353", "Ru 5.962 6.323 10.456", "Al 4.472 4.214 10.467", "Ru 5.962 8.431 12.574", "Al 4.472 6.323 12.574", "Ru 5.962 10.539 14.705", "Al 4.480 8.432 14.683", "Ru 5.962 12.651 16.796", "Al 4.440 10.539 16.771", "Ru 5.962 14.754 18.902", "Al 4.435 12.674 18.847", "Ru 8.943 2.107 6.254", "Al 7.453 0.000 6.295", "Ru 8.943 4.215 8.373", "Al 7.452 2.107 8.353", "Ru 8.943 6.323 10.458", "Al 7.453 4.214 10.467", "Ru 8.943 8.431 12.574", "Al 7.453 6.323 12.574", "Ru 8.950 10.539 14.676", "Al 7.445 8.432 14.683", "Ru 8.943 12.647 16.753", "Al 7.485 10.539 16.771", "Ru 8.957 14.754 18.891", "Al 7.490 12.674 18.847", "Pd 0.000 14.754 18.884"]}}, "clean_slab_r2SCAN": {"work_function_eV": 4.8, "moment_muB_per_cell": 2.61, "largest_move_from_the_crystal's_sites_ang": 0.04}, "rigid_opening_with_guests_r2SCAN": {"columns": ["opening_ang", "energy_J_per_m2", "traction_GPa", "largest_moment_muB"], "rows": ["0 | 0.0 | 0.02 | –", "0.25 | 0.377 | 26.3 | –", "0.45 | 0.99 | 33.6 | –", "0.54 | 1.293 | 34.2 | 0.23", "0.65 | 1.665 | 33.6 | 0.28", "0.9 | 2.449 | 28.7 | 0.34", "1.4 | 3.564 | 16.5 | 0.36", "2.2 | 4.383 | 5.75 | 0.35", "apart | 4.759 | – | 0.35"]}, "rigid_opening_clean_r2SCAN": {"columns": ["opening_ang", "energy_J_per_m2", "traction_GPa", "largest_moment_muB"], "rows": ["0 | 0.0 | 0.04 | –", "0.25 | 0.389 | 27.1 | –", "0.45 | 1.019 | 34.6 | –", "0.53 | 1.299 | 35.3 | –", "0.65 | 1.712 | 34.2 | 0.27", "0.9 | 2.511 | 29.4 | 0.34", "1.4 | 3.653 | 16.9 | 0.35", "2.2 | 4.492 | 5.88 | 0.33", "apart | 4.876 | – | 0.32"]}, "notes_on_the_results": {"doubts": ["From either of two starts, a single point for PBEsol's value kept under half the moments of the state that it repeats, so it may be another magnetic state's.", "From either of two starts, a single point for RPBE's value kept under half the moments of the state that it repeats, so it may be another magnetic state's.", "r²SCAN gave the host's atoms at the faces moments of up to 0.35 μB, though the crystal isn't a magnet. It tends to overstate metals' magnetism."]}, "run_times": ["r²SCAN relaxation of the crystal, in VASP (2 atoms): 242 s on 16 vCPUs (AMD EPYC).", "a search of cuts and their faces on the learned potential PET-MAD (14 atoms): 96 s on 16 vCPUs (AMD EPYC).", "r²SCAN relaxation of a slab, in VASP, 2 runs (14 atoms): 678 to 755 s each on 16 vCPUs (AMD EPYC, Intel Xeon).", "r²SCAN relaxation of a slab, from a shake, in VASP (14 atoms): 1,520 s on 16 vCPUs (AMD EPYC).", "a search of faces in a wider cell on the learned potential PET-MAD (56 atoms): 302 s on 16 vCPUs (AMD EPYC).", "r²SCAN relaxation of a slab, in VASP, 4 runs (56 atoms): 4,438 to 14,204 s each on 32 vCPUs (AMD EPYC, Intel Xeon).", "r²SCAN relaxation of a slab, from a shake, in VASP (56 atoms): 13,866 s on 32 vCPUs (AMD EPYC).", "a search of a guest's sites on the learned potential PET-MAD (56 atoms): 118 s on 16 vCPUs (Intel Xeon).", "r²SCAN single point of the closed cell, in VASP, 3 runs (56 atoms): 1,090 to 2,026 s each on 32 vCPUs (AMD EPYC, Intel Xeon).", "r²SCAN single point of a slab, in VASP, 6 runs (56 atoms): 4,129 to 16,558 s each on 32 vCPUs (AMD EPYC, Intel Xeon).", "r²SCAN single point of a partly opened cut, in VASP, 14 runs (56 atoms): 1,934 to 12,933 s each on 32 vCPUs (AMD EPYC, Intel Xeon).", "PBEsol relaxation of the crystal, in VASP (2 atoms): 28 s on 16 vCPUs (AMD EPYC).", "PBEsol single point of the closed cell, in VASP, 2 runs (56 atoms): 920 to 1,343 s each on 32 vCPUs (AMD EPYC).", "PBEsol single point of a slab, in VASP, 8 runs (56 atoms): 2,849 to 8,488 s each on 32 vCPUs (AMD EPYC, Intel Xeon).", "PBEsol single point of a partly opened cut, in VASP, 3 runs (56 atoms): 1,486 to 4,555 s each on 32 vCPUs (AMD EPYC).", "RPBE relaxation of the crystal, in VASP (2 atoms): 31 s on 16 vCPUs (AMD EPYC).", "RPBE single point of the closed cell, in VASP, 2 runs (56 atoms): 760 to 1,193 s each on 32 vCPUs (AMD EPYC, Intel Xeon).", "RPBE single point of a slab, in VASP, 8 runs (56 atoms): 4,161 to 8,494 s each on 32 vCPUs (AMD EPYC, Intel Xeon).", "RPBE single point of a partly opened cut, in VASP, 3 runs (56 atoms): 1,496 to 6,790 s each on 32 vCPUs (AMD EPYC, Intel Xeon).", "r²SCAN+rVV10 single point of the closed cell, in VASP, 2 runs (56 atoms): 1,531 to 1,974 s each on 32 vCPUs (Intel Xeon).", "r²SCAN+rVV10 single point of a slab, in VASP, 6 runs (56 atoms): 3,779 to 13,846 s each on 32 vCPUs (AMD EPYC, Intel Xeon).", "r²SCAN+rVV10 single point of a partly opened cut, in VASP, 2 runs (56 atoms): 1,692 to 6,017 s each on 32 vCPUs (AMD EPYC, Intel Xeon).", "r²SCAN relaxation of the crystal with its guest, in VASP (56 atoms): 3,184 s on 32 vCPUs (AMD EPYC).", "r²SCAN trial of moments, in VASP (56 atoms): 3,010 s on 32 vCPUs (AMD EPYC)."]}